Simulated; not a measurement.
{"material": "P6₃/mmc InGaO₃(0001) on P4/nbm BaAl₂Te₄(100)", "family": "junctions of semiconductors and insulators", "design": {"substrate": "BaAl2Te4", "film": "InGaO3", "fit": 1}, "method": "One abrupt interface between two stoichiometric slabs in vacuum, at 0 K, with the film strained to the substrate. Indices are on the axes of each space group's standard setting. Each crystal was relaxed beforehand in r²SCAN+rVV10 in VASP. The learned potential PET-MAD ranked its faces and endings, and with D3 chose the arrangement, and but for magnetic metals and some other magnets set the film's thinning and inner displacements and each slab's far face, which DFT holds as they are. r²SCAN+rVV10 in our DFT code (PAW, 480 eV, dipole correction) relaxed up to 6 Å on each side of the interface, and the same atoms of each slab alone, for up to three pairs of endings. The values are those of the pair with the highest work of separation less the cost of its two cuts, which is the potential's less what the bare slabs gain in DFT. Band edges are those of the unstrained bulk crystals in HSE06, plus any spin–orbit shift from r²SCAN in VASP, lined up by the atoms' potentials in each slab's middle, and followed to the interface along any field there.", "check_against_measurements": {"summary": "The valence offsets were compared with published measurements on 103 pairs, whatever face was measured, and the conduction offsets on 40, many of them derived from measured gaps. They were 0.91 and 0.93 eV off (root mean square). Half of the valence offsets were within 0.38 eV, but 19 missed by over 1 eV, and the worst by 3.9 eV. Sorted afterwards, those with a face that is said to be made neutral by a partly filled plane, or with a warning of a field, did no better than predicting no change, and those with a gap of over 6 eV were about 1.2 eV off. The work and the dipole are unchecked. About a fifth of the library was added after this comparison: most of its magnets, ordered alloys and semimetals, every crystal of over 24 atoms, and those with Pr, Nd or a noble gas.", "properties": {"valence offset": {"bar": "missed, with a mean error in a change of 0.92 eV, against a bar of 0.35 and 1.76 for predicting no change", "least_change_taken_as_resolved": "0.95 eV"}, "conduction offset": {"bar": "missed, with a mean error in a change of 0.70 eV, against a bar of 0.35 and 1.42 for predicting no change", "least_change_taken_as_resolved": "0.95 eV"}}}, "warnings": ["Nothing tests how far the two crystals would react in time, or whether this interface could be grown. Other faces, endings or oxygen contents can give very different values."], "caution": "Some of these results are doubtful; see the notes after them.", "substrate": {"formula": "BaAl2Te4", "space_group": "P4/nbm", "lattice_lengths_A": [8.543, 8.543, 6.718], "face": "(100)", "cells_in_the_ending": 1, "outer_planes_before_relaxing": "Te₂, BaAl₂ at 1.4 Å, Te₂ at 2.9 Å", "on_the_relaxed_bare_face": "each element's outermost atom lies at a depth of 0.0 Å for Te, 1.4 Å for Al and 1.6 Å for Ba", "hse06_gap_eV": 2.01, "r2scan_rvv10_gap_without_spin_orbit_coupling_eV": 1.94, "spin_orbit_coupling_included": true, "bare_ionisation_energy_eV": 5.77, "bare_electron_affinity_eV": 3.76}, "film": {"formula": "InGaO3", "space_group": "P6_3/mmc", "lattice_lengths_A": [3.322, 3.322, 12.027], "face": "(0001)", "cells_in_the_ending": 2, "outer_planes_before_relaxing": "GaO, O₂ at 2.0 Å", "on_the_relaxed_bare_face": "each element's outermost atom lies at a depth of 0.0 Å for O, 0.7 Å for Ga and 3.5 Å for In", "note": "The lattice lengths are the unstrained crystal's, and the bare levels the strained film's.", "hse06_gap_eV": 3.3, "r2scan_rvv10_gap_without_spin_orbit_coupling_eV": 2.19, "spin_orbit_coupling_included": true, "bare_ionisation_energy_eV": 7.88, "bare_electron_affinity_eV": 4.58}, "fit": "12 cells of InGaO₃(0001) on 2 of BaAl₂Te₄(100), with [2-1-10] along [001], in 114.8 Å² and 250 atoms; the film is strained by +1.1% and −1.0% in the plane and +0.1% along its normal", "values": {"valence_offset_eV": -2.75, "conduction_offset_eV": -1.46, "work_of_separation_J_per_m2": 0.85, "shortest_distance_across_A": 1.75, "interface_dipole_eV": -0.64, "alignment": "staggered (type II), with the lower conduction edge in InGaO₃ and the higher valence edge in BaAl₂Te₄"}, "standard_errors": {}, "definitions": {"valence_offset_eV": "The film's valence edge less the substrate's.", "conduction_offset_eV": "The film's conduction edge less the substrate's.", "work_of_separation_J_per_m2": "The energy to part the interface into two relaxed slabs, with the film still strained.", "shortest_distance_across_A": "The shortest distance between an atom of the substrate and one of the film.", "interface_dipole_eV": "How far joining raises the film's levels against the substrate's, from where a common vacuum level puts them."}, "search": ["the learned potential PET-MAD, with D3's dispersion, relaxed 32 placings, and has a work of separation of 0.86 J/m² for this one", "BaAl₂Te₄ ends, before relaxing and in one cell of its face, in Te₂, BaAl₂ at 1.4 Å, Te₂ at 2.9 Å", "InGaO₃(0001) is made neutral by a partly filled outer plane, and ends, before relaxing and in 2 cells of its face, in GaO, O₂ at 2.0 Å"], "other_endings": [], "bonding": "shortest distance across 1.75 Å (O–Al, the film's atom first); contacts within 1.17 times their covalent radii and 0.7 Å of both atoms' shortest: O–Al 1.7 per nm² at 1.75–1.80 Å, Ga–Te 4.4 per nm² at 2.56–3.00 Å, O–Ba 2.6 per nm² at 2.57–2.74 Å, Ga–Ba 0.9 per nm² at 3.14 Å", "structure": {"cell_A": [[6.718, 0.0, 0.0], [0.0, 17.086, 0.0], [0.0, 0.0, 53.76]], "symbols": "Te Te Ba Al Al Te Te Te Te Ba Al Al Te Te Te Te Ba Al Al Te Te Te Te Ba Al Al Te Te Te Te Ba Al Al Te Te Te Te Ba Al Al Te Te Te Te Ba Al Al Te Te Te Te Ba Al Al Te Te Te Te Ba Al Al Te Te Te Te Ba Al Al Te Te Ga O O O In In O O Ga O Ga O O O In In O O Ga O Ga O O O In In O O O Ga Ga O O O In In O O Ga O Ga O O O In In O O Ga O Ga O O O In In O O O Ga Ga O O O In In O O Ga O Ga O O O In In O O Ga O Ga O O O In In O O O Ga Ga O O O In In O O Ga O Ga O O O In In O O Ga O Ga O O O In In O O O Ga Ga O O O In In O O Ga O Ga O O O In In O O Ga O Ga O O O In In O O O Ga Ga O O O In In O O Ga O Ga O O O In In O O Ga O Ga O O O In In O O O Ga", "substrate_atoms": 70, "positions_from_the_learned_potential_A": [[5.04, 5.76, 6.94], [1.68, 2.79, 6.94], [6.72, 17.09, 8.55], [6.72, 4.27, 8.3], [3.36, 4.28, 8.32], [1.68, 5.7, 9.78], [5.04, 2.84, 9.78], [5.03, 7.1, 11.25], [1.69, 1.44, 11.25], [0.0, 4.27, 12.67], [0.0, 0.0, 12.67], [3.36, 0.0, 12.67], [1.69, 7.11, 14.11], [5.03, 1.44, 14.11], [5.03, 5.71, 15.51], [1.69, 2.84, 15.51], [0.0, 0.0, 16.94], [0.0, 4.27, 16.94], [3.36, 4.27, 16.94], [1.69, 5.71, 18.38], [5.03, 2.84, 18.38], [5.03, 7.11, 19.78], [1.69, 1.44, 19.78], [0.0, 4.27, 21.21], [0.0, 0.0, 21.21], [3.36, 0.0, 21.21], [1.69, 7.1, 22.63], [5.05, 1.41, 22.64], [5.51, 5.24, 24.55], [2.18, 3.03, 24.4], [2.21, 16.98, 25.77], [0.88, 4.67, 25.96], [4.16, 3.52, 26.02], [2.44, 6.7, 26.57], [5.73, 1.49, 26.65], [5.04, 14.3, 6.94], [1.68, 11.33, 6.94], [6.72, 8.54, 8.55], [6.72, 12.82, 8.3], [3.36, 12.82, 8.32], [1.68, 14.25, 9.78], [5.04, 11.39, 9.78], [5.03, 15.64, 11.25], [1.69, 9.99, 11.25], [0.0, 12.81, 12.67], [0.0, 8.54, 12.67], [3.36, 8.54, 12.67], [1.69, 15.65, 14.11], [5.03, 9.98, 14.11], [5.03, 14.25, 15.51], [1.69, 11.38, 15.51], [0.0, 8.54, 16.94], [0.0, 12.81, 16.94], [3.36, 12.81, 16.94], [1.69, 14.25, 18.38], [5.03, 11.38, 18.38], [5.03, 15.65, 19.78], [1.69, 9.98, 19.78], [0.0, 12.81, 21.21], [0.0, 8.54, 21.21], [3.36, 8.54, 21.21], [1.71, 15.6, 22.58], [5.01, 10.01, 22.58], [5.12, 14.45, 24.22], [1.67, 11.43, 23.89], [6.5, 8.54, 25.44], [0.02, 12.79, 25.48], [3.47, 12.72, 25.31], [1.84, 13.06, 27.34], [5.06, 11.34, 26.72], [3.85, 6.1, 46.14], [5.53, 6.16, 46.82], [5.53, 8.5, 44.27], [3.85, 5.74, 44.36], [3.85, 9.44, 43.32], [5.53, 6.68, 43.16], [0.49, 7.57, 42.16], [5.53, 4.75, 42.23], [0.5, 7.6, 40.24], [3.86, 9.52, 40.24], [5.54, 4.76, 40.24], [5.54, 6.67, 40.24], [0.5, 7.59, 38.28], [5.54, 4.74, 38.28], [3.86, 9.49, 37.23], [5.54, 6.65, 37.23], [5.54, 8.55, 36.18], [3.86, 5.7, 36.18], [5.54, 8.54, 34.22], [3.86, 9.47, 34.22], [3.86, 5.69, 34.22], [5.54, 6.62, 34.22], [5.55, 8.47, 32.3], [3.96, 5.7, 32.17], [3.82, 9.52, 31.44], [5.67, 6.63, 31.05], [0.82, 7.69, 30.12], [5.65, 4.54, 30.01], [3.21, 9.19, 27.95], [6.08, 3.22, 28.67], [3.85, 0.4, 46.14], [5.53, 0.46, 46.82], [5.53, 2.81, 44.27], [3.85, 0.05, 44.36], [3.85, 3.75, 43.32], [5.53, 0.99, 43.16], [0.49, 1.88, 42.16], [5.53, 16.14, 42.23], [0.5, 1.91, 40.24], [3.86, 3.82, 40.24], [5.54, 16.15, 40.24], [5.54, 0.97, 40.24], [0.5, 1.89, 38.28], [5.54, 16.13, 38.28], [3.86, 3.8, 37.23], [5.54, 0.95, 37.23], [5.54, 2.86, 36.18], [3.86, 0.01, 36.18], [5.54, 2.84, 34.22], [3.86, 3.78, 34.22], [3.86, 17.08, 34.22], [5.54, 0.93, 34.22], [5.55, 2.86, 32.31], [3.83, 17.07, 32.24], [3.91, 3.75, 31.21], [5.49, 0.96, 31.21], [0.3, 2.12, 30.0], [5.5, 16.17, 30.07], [3.93, 3.89, 27.72], [5.45, 16.3, 28.22], [3.85, 11.79, 46.14], [5.53, 11.85, 46.82], [5.53, 14.2, 44.27], [3.85, 11.44, 44.36], [3.85, 15.14, 43.32], [5.53, 12.38, 43.16], [0.49, 13.27, 42.16], [5.53, 10.45, 42.23], [0.5, 13.3, 40.24], [3.86, 15.21, 40.24], [5.54, 10.45, 40.24], [5.54, 12.36, 40.24], [0.5, 13.28, 38.28], [5.54, 10.44, 38.28], [3.86, 15.19, 37.23], [5.54, 12.34, 37.23], [5.54, 14.25, 36.18], [3.86, 11.4, 36.18], [5.54, 14.23, 34.22], [3.86, 15.17, 34.22], [3.86, 11.38, 34.22], [5.54, 12.32, 34.22], [5.51, 14.26, 32.28], [3.81, 11.44, 32.24], [3.83, 15.13, 31.31], [5.48, 12.37, 31.02], [0.45, 13.34, 30.16], [5.39, 10.28, 30.17], [3.7, 16.0, 27.67], [4.87, 9.1, 28.75], [0.49, 6.1, 46.14], [2.17, 6.16, 46.82], [2.18, 8.5, 44.27], [0.49, 5.74, 44.36], [0.5, 9.44, 43.32], [2.17, 6.68, 43.16], [3.85, 7.57, 42.16], [2.17, 4.75, 42.23], [3.86, 7.6, 40.24], [0.5, 9.52, 40.24], [2.18, 4.76, 40.24], [2.18, 6.67, 40.24], [3.86, 7.59, 38.28], [2.18, 4.74, 38.28], [0.5, 9.49, 37.23], [2.18, 6.65, 37.23], [2.18, 8.55, 36.18], [0.5, 5.7, 36.18], [2.18, 8.54, 34.22], [0.5, 9.47, 34.22], [0.5, 5.69, 34.22], [2.18, 6.62, 34.22], [2.21, 8.5, 32.32], [0.54, 5.74, 32.2], [0.44, 9.51, 31.45], [2.31, 6.67, 31.22], [4.18, 7.72, 30.05], [2.28, 4.78, 30.12], [6.57, 8.91, 27.94], [2.44, 4.8, 28.3], [0.49, 0.4, 46.14], [2.17, 0.46, 46.82], [2.18, 2.81, 44.27], [0.49, 0.05, 44.36], [0.5, 3.75, 43.32], [2.17, 0.99, 43.16], [3.85, 1.88, 42.16], [2.17, 16.14, 42.23], [3.86, 1.91, 40.24], [0.5, 3.82, 40.24], [2.18, 16.15, 40.24], [2.18, 0.97, 40.24], [3.86, 1.89, 38.28], [2.18, 16.13, 38.28], [0.5, 3.8, 37.23], [2.18, 0.95, 37.23], [2.18, 2.86, 36.18], [0.5, 0.01, 36.18], [2.18, 2.84, 34.22], [0.5, 3.78, 34.22], [0.5, 17.08, 34.22], [2.18, 0.93, 34.22], [2.19, 2.85, 32.25], [0.51, 0.08, 32.17], [0.53, 3.79, 31.38], [2.2, 0.96, 31.11], [3.86, 1.91, 30.17], [2.13, 16.05, 30.16], [0.75, 4.1, 27.66], [2.09, 15.37, 28.46], [0.49, 11.79, 46.14], [2.17, 11.85, 46.82], [2.18, 14.2, 44.27], [0.49, 11.44, 44.36], [0.5, 15.14, 43.32], [2.17, 12.38, 43.16], [3.85, 13.27, 42.16], [2.17, 10.45, 42.23], [3.86, 13.3, 40.24], [0.5, 15.21, 40.24], [2.18, 10.45, 40.24], [2.18, 12.36, 40.24], [3.86, 13.28, 38.28], [2.18, 10.44, 38.28], [0.5, 15.19, 37.23], [2.18, 12.34, 37.23], [2.18, 14.25, 36.18], [0.5, 11.4, 36.18], [2.18, 14.23, 34.22], [0.5, 15.17, 34.22], [0.5, 11.38, 34.22], [2.18, 12.32, 34.22], [2.14, 14.24, 32.3], [0.43, 11.45, 32.25], [0.46, 15.15, 31.3], [2.11, 12.35, 31.09], [3.78, 13.33, 30.15], [1.98, 10.25, 30.18], [0.52, 16.12, 27.68], [1.56, 8.95, 28.77]], "relaxed_positions_A": [[5.04, 5.76, 6.94], [1.68, 2.79, 6.94], [6.72, 17.09, 8.55], [6.72, 4.27, 8.3], [3.36, 4.28, 8.32], [1.68, 5.7, 9.78], [5.04, 2.84, 9.78], [5.03, 7.1, 11.25], [1.69, 1.44, 11.25], [0.0, 4.27, 12.67], [0.0, 0.0, 12.67], [3.36, 0.0, 12.67], [1.69, 7.11, 14.11], [5.03, 1.44, 14.11], [5.03, 5.71, 15.51], [1.69, 2.84, 15.51], [0.0, 0.0, 16.94], [0.0, 4.27, 16.94], [3.36, 4.27, 16.94], [1.69, 5.71, 18.38], [5.03, 2.84, 18.38], [5.03, 7.11, 19.78], [1.69, 1.44, 19.78], [0.0, 4.27, 21.21], [0.0, 0.0, 21.21], [3.36, 0.0, 21.21], [1.69, 7.1, 22.64], [5.06, 1.4, 22.65], [5.49, 5.25, 24.58], [2.16, 3.04, 24.43], [2.24, 16.98, 25.74], [0.86, 4.68, 25.98], [4.14, 3.55, 26.05], [2.43, 6.73, 26.58], [5.74, 1.51, 26.66], [5.04, 14.3, 6.94], [1.68, 11.33, 6.94], [6.72, 8.54, 8.55], [6.72, 12.82, 8.3], [3.36, 12.82, 8.32], [1.68, 14.25, 9.78], [5.04, 11.39, 9.78], [5.03, 15.64, 11.25], [1.69, 9.99, 11.25], [0.0, 12.81, 12.67], [0.0, 8.54, 12.67], [3.36, 8.54, 12.67], [1.69, 15.65, 14.11], [5.03, 9.98, 14.11], [5.03, 14.25, 15.51], [1.69, 11.38, 15.51], [0.0, 8.54, 16.94], [0.0, 12.81, 16.94], [3.36, 12.81, 16.94], [1.69, 14.25, 18.38], [5.03, 11.38, 18.38], [5.03, 15.65, 19.78], [1.69, 9.98, 19.78], [0.0, 12.81, 21.21], [0.0, 8.54, 21.21], [3.36, 8.54, 21.21], [1.7, 15.59, 22.58], [5.01, 10.01, 22.59], [5.09, 14.47, 24.24], [1.67, 11.43, 23.92], [6.5, 8.55, 25.42], [0.01, 12.81, 25.47], [3.46, 12.72, 25.32], [1.82, 13.1, 27.35], [5.07, 11.33, 26.71], [3.85, 6.08, 46.15], [5.53, 6.15, 46.83], [5.53, 8.49, 44.28], [3.85, 5.73, 44.36], [3.85, 9.43, 43.33], [5.53, 6.67, 43.17], [0.49, 7.56, 42.17], [5.53, 4.74, 42.24], [0.5, 7.59, 40.25], [3.86, 9.51, 40.25], [5.54, 4.74, 40.25], [5.54, 6.66, 40.25], [0.5, 7.58, 38.29], [5.54, 4.73, 38.29], [3.86, 9.48, 37.24], [5.54, 6.64, 37.24], [5.54, 8.54, 36.19], [3.86, 5.69, 36.19], [5.54, 8.53, 34.23], [3.86, 9.46, 34.23], [3.86, 5.68, 34.23], [5.54, 6.61, 34.23], [5.55, 8.46, 32.32], [3.96, 5.69, 32.2], [3.81, 9.5, 31.43], [5.68, 6.62, 31.05], [0.81, 7.68, 30.15], [5.67, 4.53, 30.04], [3.2, 9.19, 28.0], [6.1, 3.21, 28.66], [3.85, 0.39, 46.15], [5.53, 0.45, 46.83], [5.53, 2.8, 44.28], [3.85, 0.04, 44.36], [3.85, 3.74, 43.33], [5.53, 0.97, 43.17], [0.49, 1.87, 42.17], [5.53, 16.13, 42.24], [0.5, 1.9, 40.25], [3.86, 3.81, 40.25], [5.54, 16.14, 40.25], [5.54, 0.96, 40.25], [0.5, 1.88, 38.29], [5.54, 16.12, 38.29], [3.86, 3.79, 37.24], [5.54, 0.94, 37.24], [5.54, 2.85, 36.19], [3.86, -0.0, 36.19], [5.54, 2.83, 34.23], [3.86, 3.77, 34.23], [3.86, 17.07, 34.23], [5.54, 0.92, 34.23], [5.55, 2.85, 32.32], [3.83, 17.07, 32.26], [3.91, 3.75, 31.21], [5.5, 0.95, 31.21], [0.33, 2.1, 30.02], [5.5, 16.16, 30.09], [3.91, 3.88, 27.75], [5.46, 16.34, 28.22], [3.85, 11.78, 46.15], [5.53, 11.84, 46.83], [5.53, 14.19, 44.28], [3.85, 11.43, 44.36], [3.85, 15.13, 43.33], [5.53, 12.37, 43.17], [0.49, 13.26, 42.17], [5.53, 10.44, 42.24], [0.5, 13.29, 40.25], [3.86, 15.2, 40.25], [5.54, 10.44, 40.25], [5.54, 12.35, 40.25], [0.5, 13.27, 38.29], [5.54, 10.43, 38.29], [3.86, 15.18, 37.24], [5.54, 12.33, 37.24], [5.54, 14.24, 36.19], [3.86, 11.39, 36.19], [5.54, 14.22, 34.23], [3.86, 15.16, 34.23], [3.86, 11.37, 34.23], [5.54, 12.31, 34.23], [5.51, 14.26, 32.3], [3.81, 11.42, 32.26], [3.83, 15.13, 31.3], [5.47, 12.36, 31.03], [0.44, 13.32, 30.19], [5.4, 10.28, 30.19], [3.71, 16.03, 27.71], [4.87, 9.13, 28.74], [0.49, 6.08, 46.15], [2.17, 6.15, 46.83], [2.18, 8.49, 44.28], [0.49, 5.73, 44.36], [0.5, 9.43, 43.33], [2.17, 6.67, 43.17], [3.85, 7.56, 42.17], [2.17, 4.74, 42.24], [3.86, 7.59, 40.25], [0.5, 9.51, 40.25], [2.18, 4.74, 40.25], [2.18, 6.66, 40.25], [3.86, 7.58, 38.29], [2.18, 4.73, 38.29], [0.5, 9.48, 37.24], [2.18, 6.64, 37.24], [2.18, 8.54, 36.19], [0.5, 5.69, 36.19], [2.18, 8.53, 34.23], [0.5, 9.46, 34.23], [0.5, 5.68, 34.23], [2.18, 6.61, 34.23], [2.21, 8.49, 32.34], [0.54, 5.74, 32.23], [0.44, 9.5, 31.46], [2.33, 6.66, 31.22], [4.16, 7.71, 30.08], [2.27, 4.78, 30.14], [6.56, 8.89, 27.97], [2.44, 4.83, 28.31], [0.49, 0.39, 46.15], [2.17, 0.45, 46.83], [2.18, 2.8, 44.28], [0.49, 0.04, 44.36], [0.5, 3.74, 43.33], [2.17, 0.97, 43.17], [3.85, 1.87, 42.17], [2.17, 16.13, 42.24], [3.86, 1.9, 40.25], [0.5, 3.81, 40.25], [2.18, 16.14, 40.25], [2.18, 0.96, 40.25], [3.86, 1.88, 38.29], [2.18, 16.12, 38.29], [0.5, 3.79, 37.24], [2.18, 0.94, 37.24], [2.18, 2.85, 36.19], [0.5, -0.0, 36.19], [2.18, 2.83, 34.23], [0.5, 3.77, 34.23], [0.5, 17.07, 34.23], [2.18, 0.92, 34.23], [2.19, 2.84, 32.27], [0.51, 0.07, 32.2], [0.53, 3.79, 31.38], [2.19, 0.96, 31.1], [3.86, 1.89, 30.19], [2.13, 16.05, 30.18], [0.75, 4.14, 27.69], [2.1, 15.39, 28.45], [0.49, 11.78, 46.15], [2.17, 11.84, 46.83], [2.18, 14.19, 44.28], [0.49, 11.43, 44.36], [0.5, 15.13, 43.33], [2.17, 12.37, 43.17], [3.85, 13.26, 42.17], [2.17, 10.44, 42.24], [3.86, 13.29, 40.25], [0.5, 15.2, 40.25], [2.18, 10.44, 40.25], [2.18, 12.35, 40.25], [3.86, 13.27, 38.29], [2.18, 10.43, 38.29], [0.5, 15.18, 37.24], [2.18, 12.33, 37.24], [2.18, 14.24, 36.19], [0.5, 11.39, 36.19], [2.18, 14.22, 34.23], [0.5, 15.16, 34.23], [0.5, 11.37, 34.23], [2.18, 12.31, 34.23], [2.14, 14.24, 32.31], [0.43, 11.43, 32.28], [0.45, 15.14, 31.3], [2.11, 12.34, 31.08], [3.78, 13.32, 30.18], [1.98, 10.24, 30.2], [0.53, 16.14, 27.71], [1.55, 8.94, 28.77]], "largest_force_eV_per_A": 0.016}, "notes_on_the_results": {"warnings": ["InGaO₃'s bare levels, and so the dipole, are those of its partly filled plane, and may be far from a real surface's. So may the line-up, where the crystals hardly bond.", "The joined cell has rearranged, moving an atom of Ba in BaAl₂Te₄ by 2.3 Å and an atom of Ga in InGaO₃ by 1.7 Å, and another search could end elsewhere.", "The crystals have begun to react or mix, and the values include that. These atoms have lost at least half of their shortest bonds to their own crystal, and are bonded to the other: 2 Te of BaAl₂Te₄ (from Al to Ga).", "Alone, the slab of BaAl₂Te₄ has rearranged, moving an atom of Ba by 3.4 Å. Its bare levels are that slab's, and the work is measured against it."]}, "run_times": ["structure search with the learned potential PET-MAD and D3 (250 atoms): 778 s on 16 vCPUs (Intel Xeon).", "r²SCAN+rVV10 potentials and edges of a bulk crystal in our DFT code, 2 runs (10 to 14 atoms): 6 to 7 s each on 16 vCPUs (AMD EPYC).", "HSE06 band edges of a bulk crystal in our DFT code, 2 runs (10 to 14 atoms): 8 to 13 s each on 16 vCPUs (AMD EPYC, Intel Xeon).", "r²SCAN+rVV10 relaxation of a slab in our DFT code (250 atoms): 1,013 s on 60 vCPUs (Intel Xeon).", "r²SCAN+rVV10 single point of a slab in our DFT code (250 atoms): 305 s on 60 vCPUs (Intel Xeon).", "r²SCAN+rVV10 relaxation of a slab in our DFT code, 2 runs (70 to 180 atoms): 176 to 611 s each on 16 vCPUs (Intel Xeon).", "r²SCAN+rVV10 single point of a slab in our DFT code, 2 runs (70 to 180 atoms): 176 to 232 s each on 16 vCPUs (Intel Xeon)."]}